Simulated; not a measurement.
{"material": "P4₂/mnm TaO₂(110) on P2₁/c Pb₂O₃(10-2)", "family": "metals on semiconductors and insulators", "design": {"substrate": "Pb2O3", "film": "TaO2", "fit": 1}, "method": "One abrupt interface between two stoichiometric slabs in vacuum, at 0 K, with the film strained to the substrate. Indices are on the axes of each space group's standard setting. Each crystal was relaxed beforehand in r²SCAN+rVV10 in VASP. The learned potential PET-MAD ranked its faces and endings, and with D3 chose the arrangement, and but for magnetic metals and some other magnets set the film's thinning and inner displacements and each slab's far face, which DFT holds as they are. r²SCAN+rVV10 in our DFT code (PAW, 480 eV, dipole correction) relaxed up to 6 Å on each side of the interface, and the same atoms of each slab alone, for up to three pairs of endings. The values are those of the pair with the highest work of separation less the cost of its two cuts, which is the potential's less what the bare slabs gain in DFT. Band edges are those of the unstrained bulk crystals in HSE06, plus any spin–orbit shift from r²SCAN in VASP, lined up by the atoms' potentials in each slab's middle, and followed to the interface along any field there.", "check_against_measurements": {"summary": "The barriers were compared with published measurements on 249 pairs, whatever face was measured and with a pair's two barriers related by its measured gap, and were 0.45 eV off for electrons and 0.53 for holes (root mean square), with the largest misses on wide gaps. Their differences between two substrates under one metal beat predicting none, though for electrons only narrowly without the gaps of over 5 eV, but those between two metals on one substrate didn't: they were 0.44 eV off against 0.38, though 70% of those measured at 0.2 eV or more had the right sign. The works were compared with those of 62 pairs, mostly from liquid drops on ceramics or glass and then raised by 28% (the median by which the solid metals' calculated surface energies exceed their liquids' measured surface tensions), and were 0.76 J/m² too high on average, most of all on nitrides, SiC and diamond, and their differences were worse than predicting none (1.04 against 0.54 J/m²). The dipole is unchecked. Where two metals' barriers were calculated to differ by 0.65 eV or more, the measured difference was typically a third of that, so a ranking of metals is the calculation's, and may not hold in real contacts. The 25 electron barriers that were calculated at 0.6 eV or less, with 1.5 eV or more for holes, were 0.5 eV too low on average. About a fifth of the library was added after this comparison: most of its magnets, ordered alloys and semimetals, every crystal of over 24 atoms, and those with Pr, Nd or a noble gas. Eleven electron barriers with those metals, seven of them Cr's, were then 0.77 eV off, or 0.43 without Cr on BN, which was 2.2 eV too low. Three more were stopped unfinished.", "properties": {"electron barrier": {"bar": "missed, with an error in a change of substrate of 0.63 eV, against a bar of 0.40 and 1.31 for predicting no change", "least_change_taken_as_resolved": "0.65 eV"}, "hole barrier": {"bar": "missed, with an error in a change of substrate of 0.80 eV, against a bar of 0.40 and 1.71 for predicting no change", "least_change_taken_as_resolved": "0.8 eV"}}, "failed": {"a barrier's change between two metals on one substrate": "an error of 0.44 eV, against a bar of 0.40 and 0.38 for predicting no change", "work of separation": "an error in a change of 1.04 J/m², against a bar of 0.45 and 0.54 for predicting no change"}}, "known_limit": "Against measurements of liquid metals on crystals with a gap, this method's works of separation did worse than predicting no change. They are those of ideal, clean faces, and can be many times the measured ones, above all on diamond, SiC and nitrides.", "warnings": ["Nothing tests how far the two crystals would react in time, or whether this interface could be grown. Other faces, endings or oxygen contents can give very different values."], "caution": "Some of these results are doubtful; see the notes after them.", "substrate": {"formula": "Pb2O3", "space_group": "P2_1/c", "lattice_lengths_A": [7.562, 5.659, 7.824], "face": "(10-2)", "cells_in_the_ending": 1, "outer_planes_before_relaxing": "Pb₂O₂, Pb₂O₄ at 0.8 Å, Pb₂O₄ at 1.9 Å, Pb₂O₂ at 2.6 Å", "on_the_relaxed_bare_face": "each element's outermost atom lies at a depth of 0.0 Å for O and 0.0 Å for Pb", "hse06_gap_eV": 1.99, "r2scan_rvv10_gap_without_spin_orbit_coupling_eV": 1.41, "spin_orbit_coupling_included": true, "bare_ionisation_energy_eV": 6.11, "bare_electron_affinity_eV": 4.12}, "film": {"formula": "TaO2", "space_group": "P4_2/mnm", "lattice_lengths_A": [4.948, 4.948, 2.853], "face": "(110)", "cells_in_the_ending": 1, "outer_planes_before_relaxing": "O, Ta₂O₂ at 1.5 Å", "on_the_relaxed_bare_face": "each element's outermost atom lies at a depth of 0.0 Å for O and 1.2 Å for Ta", "note": "The lattice lengths are the unstrained crystal's, and the bare levels the strained film's.", "bare_work_function_eV": 3.54}, "fit": "4 cells of TaO₂(110) on 1 of Pb₂O₃(10-2), with [001] along [010], in 79.5 Å² and 216 atoms; the film is strained by +0.4% and −0.8% in the plane and +0.4% along its normal", "values": {"electron_barrier_eV": 1.15, "hole_barrier_eV": 0.84, "work_of_separation_J_per_m2": 1.89, "shortest_distance_across_A": 1.75, "interface_dipole_eV": -1.73}, "standard_errors": {}, "definitions": {"electron_barrier_eV": "The substrate's conduction edge less the Fermi level.", "hole_barrier_eV": "The Fermi level less the substrate's valence edge.", "work_of_separation_J_per_m2": "The energy to part the interface into two relaxed slabs, with the film still strained.", "shortest_distance_across_A": "The shortest distance between an atom of the substrate and one of the film.", "interface_dipole_eV": "How far joining raises the film's levels against the substrate's, from where a common vacuum level puts them."}, "search": ["the learned potential PET-MAD, with D3's dispersion, relaxed 32 placings, and has a work of separation of 2.00 J/m² for this one", "Pb₂O₃ ends, before relaxing and in one cell of its face, in Pb₂O₂, Pb₂O₄ at 0.8 Å, Pb₂O₄ at 1.9 Å, Pb₂O₂ at 2.6 Å", "TaO₂ ends, before relaxing and in one cell of its face, in O, Ta₂O₂ at 1.5 Å"], "other_endings": [], "bonding": "shortest distance across 1.75 Å (Ta–O, the film's atom first); contacts within 1.17 times their covalent radii and 0.7 Å of both atoms' shortest: Ta–O 3.8 per nm² at 1.75–1.95 Å", "structure": {"cell_A": [[5.659, 0.0, 0.0], [0.0, 14.047, 0.0], [0.0, 0.0, 50.4]], "symbols": "O O Pb Pb O O Pb Pb O O O O Pb Pb O O Pb Pb O O O O Pb Pb O O Pb Pb O O O O Pb Pb O O Pb Pb O O O O Pb Pb O O Pb Pb O O O O Pb Pb O O Pb Pb O O O O Pb Pb O O Pb Pb O O O O Pb Pb O O Pb Pb O O O O Pb Pb O O Pb Pb O O O O Pb Pb O O Pb Pb O O O O Pb Pb O O Pb Pb O O O O Pb Pb O O Pb Pb O O O Ta Ta O O O O Ta Ta O O O O Ta Ta O O O O Ta Ta O O O O Ta Ta O O O O Ta Ta O O O O Ta Ta O O O O Ta Ta O O O O Ta Ta O O O O Ta Ta O O O O Ta Ta O O O O Ta Ta O O O O Ta Ta O O O O Ta Ta O O O O Ta Ta O O O O Ta Ta O O O", "substrate_atoms": 120, "positions_from_the_learned_potential_A": [[2.27, 9.86, 6.54], [0.56, 2.83, 6.54], [1.36, 12.48, 6.55], [1.47, 5.46, 6.55], [3.52, 12.43, 7.19], [4.97, 5.41, 7.19], [4.4, 3.39, 7.43], [4.09, 10.41, 7.43], [5.06, 8.5, 7.44], [3.43, 1.47, 7.44], [0.34, 11.11, 8.16], [2.49, 4.09, 8.16], [1.53, 2.01, 8.3], [1.3, 9.03, 8.3], [2.02, 7.03, 8.21], [0.81, 0.0, 8.21], [4.2, 6.82, 8.91], [4.28, 13.84, 8.9], [3.08, 9.96, 9.28], [5.4, 2.93, 9.28], [2.45, 1.87, 10.32], [0.38, 8.89, 10.32], [1.36, 5.01, 10.52], [1.46, 12.04, 10.52], [3.56, 4.78, 11.13], [4.93, 11.81, 11.13], [4.22, 9.82, 11.16], [4.27, 2.8, 11.16], [5.16, 0.82, 11.38], [3.32, 7.84, 11.38], [0.52, 3.42, 12.07], [2.31, 10.44, 12.07], [1.44, 8.44, 12.28], [1.39, 1.42, 12.28], [2.11, 13.48, 12.35], [0.72, 6.46, 12.35], [4.3, 13.27, 12.97], [4.19, 6.24, 12.97], [3.21, 2.41, 13.06], [5.28, 9.43, 13.06], [2.45, 8.33, 14.24], [0.38, 1.31, 14.24], [1.36, 11.52, 14.33], [1.47, 4.49, 14.33], [3.55, 11.3, 14.95], [4.94, 4.28, 14.95], [4.22, 2.29, 15.03], [4.27, 9.32, 15.03], [5.14, 7.32, 15.23], [3.35, 0.29, 15.23], [0.52, 9.91, 15.95], [2.31, 2.89, 15.95], [1.44, 0.89, 16.15], [1.39, 7.91, 16.15], [2.11, 5.93, 16.22], [0.72, 12.95, 16.22], [4.3, 5.71, 16.85], [4.19, 12.74, 16.85], [3.21, 8.9, 16.94], [5.28, 1.88, 16.94], [2.45, 0.78, 18.12], [0.38, 7.8, 18.12], [1.36, 3.96, 18.21], [1.47, 10.99, 18.21], [3.55, 3.75, 18.83], [4.94, 10.77, 18.83], [4.22, 8.79, 18.9], [4.27, 1.76, 18.9], [5.14, 13.81, 19.11], [3.35, 6.79, 19.11], [0.52, 2.36, 19.82], [2.31, 9.38, 19.82], [1.44, 7.38, 20.03], [1.39, 0.36, 20.03], [2.11, 12.42, 20.1], [0.72, 5.4, 20.1], [4.3, 12.2, 20.72], [4.19, 5.18, 20.72], [3.21, 1.35, 20.81], [5.28, 8.37, 20.81], [2.45, 7.27, 21.99], [0.38, 0.25, 21.99], [1.36, 10.46, 22.08], [1.47, 3.43, 22.08], [3.55, 10.24, 22.71], [4.94, 3.22, 22.71], [4.22, 1.23, 22.78], [4.27, 8.26, 22.78], [5.14, 6.26, 22.98], [3.35, 13.28, 22.98], [0.5, 8.84, 23.69], [2.33, 1.82, 23.68], [1.46, 13.89, 23.94], [1.38, 6.87, 23.94], [2.04, 4.88, 24.03], [0.79, 11.89, 24.04], [4.24, 4.63, 24.57], [4.23, 11.66, 24.55], [3.26, 7.78, 24.66], [5.23, 0.73, 24.66], [2.19, 0.06, 26.09], [0.67, 7.14, 26.12], [1.25, 2.9, 26.01], [1.55, 9.92, 25.96], [3.47, 2.79, 26.47], [5.01, 9.84, 26.46], [4.33, 7.78, 26.52], [4.18, 0.76, 26.53], [4.9, 12.88, 27.17], [3.55, 5.83, 27.01], [0.1, 1.56, 27.66], [2.82, 8.66, 27.68], [1.67, 6.43, 28.11], [1.19, 13.48, 28.09], [1.99, 11.46, 27.54], [0.78, 4.45, 27.58], [3.99, 10.91, 28.27], [4.39, 4.0, 28.28], [3.68, 13.15, 30.44], [4.93, 6.18, 29.9], [4.9, 6.06, 43.86], [4.91, 2.53, 42.27], [0.66, 6.04, 42.59], [0.66, 3.95, 42.73], [0.66, 1.11, 42.71], [4.9, 6.04, 41.1], [4.9, 2.54, 40.43], [4.9, 6.05, 38.95], [0.66, 2.54, 38.87], [0.65, 0.54, 39.02], [0.65, 4.53, 39.01], [4.9, 2.54, 37.42], [4.9, 6.05, 36.93], [4.81, 2.54, 35.39], [0.56, 5.98, 35.42], [0.67, 3.98, 35.47], [0.66, 1.1, 35.41], [4.9, 6.04, 33.89], [5.07, 2.62, 33.38], [5.04, 6.07, 31.65], [0.7, 2.47, 31.78], [0.69, 0.43, 31.82], [0.73, 4.49, 31.8], [4.84, 2.5, 30.71], [4.9, 13.08, 43.86], [4.91, 9.56, 42.27], [0.66, 13.07, 42.59], [0.66, 10.98, 42.73], [0.66, 8.13, 42.71], [4.9, 13.07, 41.1], [4.9, 9.56, 40.43], [4.9, 13.07, 38.95], [0.66, 9.56, 38.87], [0.65, 7.57, 39.02], [0.65, 11.56, 39.01], [4.9, 9.56, 37.42], [4.9, 13.07, 36.93], [5.01, 9.55, 35.4], [0.74, 13.13, 35.39], [0.64, 11.13, 35.41], [0.69, 7.98, 35.43], [4.9, 13.06, 33.97], [4.99, 9.53, 33.37], [4.84, 13.09, 31.99], [0.69, 9.64, 31.83], [0.74, 7.63, 31.92], [0.69, 11.69, 31.77], [4.89, 9.51, 30.67], [2.07, 6.06, 43.86], [2.08, 2.53, 42.27], [3.49, 6.04, 42.59], [3.49, 3.95, 42.73], [3.49, 1.11, 42.71], [2.07, 6.04, 41.1], [2.07, 2.54, 40.43], [2.07, 6.05, 38.95], [3.49, 2.54, 38.87], [3.48, 0.54, 39.02], [3.48, 4.53, 39.01], [2.07, 2.54, 37.42], [2.07, 6.05, 36.93], [2.18, 2.54, 35.4], [3.58, 6.11, 35.41], [3.46, 4.12, 35.42], [3.51, 0.96, 35.42], [2.04, 6.01, 33.96], [1.96, 2.62, 33.38], [2.02, 6.05, 32.1], [3.52, 2.59, 32.12], [3.51, 0.66, 32.32], [3.49, 4.64, 31.9], [2.2, 2.47, 30.7], [2.07, 13.08, 43.86], [2.08, 9.56, 42.27], [3.49, 13.07, 42.59], [3.49, 10.98, 42.73], [3.49, 8.13, 42.71], [2.07, 13.07, 41.1], [2.07, 9.56, 40.43], [2.07, 13.07, 38.95], [3.49, 9.56, 38.87], [3.48, 7.57, 39.02], [3.48, 11.56, 39.01], [2.07, 9.56, 37.42], [2.07, 13.07, 36.93], [1.97, 9.56, 35.41], [3.41, 13.01, 35.4], [3.5, 10.99, 35.41], [3.48, 8.12, 35.39], [2.09, 13.05, 33.84], [2.03, 9.55, 33.37], [2.27, 13.09, 31.83], [3.51, 9.5, 32.0], [3.46, 7.47, 31.94], [3.53, 11.45, 32.19], [2.15, 9.65, 30.66]], "relaxed_positions_A": [[2.27, 9.86, 6.54], [0.56, 2.83, 6.54], [1.36, 12.48, 6.55], [1.47, 5.46, 6.55], [3.52, 12.43, 7.19], [4.97, 5.41, 7.19], [4.4, 3.39, 7.43], [4.09, 10.41, 7.43], [5.06, 8.5, 7.44], [3.43, 1.47, 7.44], [0.34, 11.11, 8.16], [2.49, 4.09, 8.16], [1.53, 2.01, 8.3], [1.3, 9.03, 8.3], [2.02, 7.03, 8.21], [0.81, 0.0, 8.21], [4.2, 6.82, 8.91], [4.28, 13.84, 8.9], [3.08, 9.96, 9.28], [5.4, 2.93, 9.28], [2.45, 1.87, 10.32], [0.38, 8.89, 10.32], [1.36, 5.01, 10.52], [1.46, 12.04, 10.52], [3.56, 4.78, 11.13], [4.93, 11.81, 11.13], [4.22, 9.82, 11.16], [4.27, 2.8, 11.16], [5.16, 0.82, 11.38], [3.32, 7.84, 11.38], [0.52, 3.42, 12.07], [2.31, 10.44, 12.07], [1.44, 8.44, 12.28], [1.39, 1.42, 12.28], [2.11, 13.48, 12.35], [0.72, 6.46, 12.35], [4.3, 13.27, 12.97], [4.19, 6.24, 12.97], [3.21, 2.41, 13.06], [5.28, 9.43, 13.06], [2.45, 8.33, 14.24], [0.38, 1.31, 14.24], [1.36, 11.52, 14.33], [1.47, 4.49, 14.33], [3.55, 11.3, 14.95], [4.94, 4.28, 14.95], [4.22, 2.29, 15.03], [4.27, 9.32, 15.03], [5.14, 7.32, 15.23], [3.35, 0.29, 15.23], [0.52, 9.91, 15.95], [2.31, 2.89, 15.95], [1.44, 0.89, 16.15], [1.39, 7.91, 16.15], [2.11, 5.93, 16.22], [0.72, 12.95, 16.22], [4.3, 5.71, 16.85], [4.19, 12.74, 16.85], [3.21, 8.9, 16.94], [5.28, 1.88, 16.94], [2.45, 0.78, 18.12], [0.38, 7.8, 18.12], [1.36, 3.96, 18.21], [1.47, 10.99, 18.21], [3.55, 3.75, 18.83], [4.94, 10.77, 18.83], [4.22, 8.79, 18.9], [4.27, 1.76, 18.9], [5.14, 13.81, 19.11], [3.35, 6.79, 19.11], [0.52, 2.36, 19.82], [2.31, 9.38, 19.82], [1.44, 7.38, 20.03], [1.39, 0.36, 20.03], [2.11, 12.42, 20.1], [0.72, 5.4, 20.1], [4.3, 12.2, 20.72], [4.19, 5.18, 20.72], [3.21, 1.35, 20.81], [5.28, 8.37, 20.81], [2.45, 7.27, 21.99], [0.38, 0.25, 21.99], [1.36, 10.46, 22.08], [1.47, 3.43, 22.08], [3.55, 10.24, 22.71], [4.94, 3.22, 22.71], [4.22, 1.23, 22.78], [4.27, 8.26, 22.78], [5.14, 6.26, 22.98], [3.35, 13.28, 22.98], [0.51, 8.84, 23.65], [2.31, 1.81, 23.64], [1.46, 13.88, 23.92], [1.37, 6.86, 23.93], [2.04, 4.87, 24.03], [0.78, 11.89, 24.03], [4.22, 4.65, 24.62], [4.25, 11.67, 24.59], [3.27, 7.75, 24.64], [5.21, 0.68, 24.65], [2.16, 0.07, 26.09], [0.68, 7.15, 26.11], [1.22, 2.9, 25.96], [1.57, 9.92, 25.94], [3.45, 2.8, 26.38], [5.01, 9.84, 26.4], [4.33, 7.78, 26.51], [4.15, 0.76, 26.52], [4.89, 12.88, 27.1], [3.55, 5.83, 26.94], [-0.03, 1.62, 27.72], [2.89, 8.65, 27.74], [1.69, 6.37, 28.08], [1.15, 13.44, 28.08], [1.98, 11.43, 27.58], [0.78, 4.41, 27.57], [3.98, 10.82, 28.25], [4.42, 3.87, 28.25], [3.82, 13.2, 30.41], [4.88, 6.21, 29.81], [5.09, 6.11, 43.82], [5.1, 2.58, 42.24], [0.85, 6.09, 42.56], [0.85, 4.0, 42.69], [0.85, 1.16, 42.68], [5.09, 6.09, 41.06], [5.09, 2.59, 40.39], [5.09, 6.1, 38.92], [0.84, 2.59, 38.84], [0.84, 0.59, 38.98], [0.84, 4.58, 38.98], [5.09, 2.59, 37.38], [5.09, 6.1, 36.89], [4.98, 2.6, 35.34], [0.73, 6.0, 35.38], [0.88, 4.05, 35.44], [0.82, 1.13, 35.34], [5.1, 6.1, 33.82], [5.28, 2.75, 33.34], [5.08, 6.13, 31.55], [0.88, 2.55, 31.7], [0.87, 0.54, 31.84], [0.89, 4.69, 31.71], [5.0, 2.62, 30.67], [5.09, 13.13, 43.82], [5.1, 9.61, 42.24], [0.85, 13.12, 42.56], [0.85, 11.03, 42.69], [0.85, 8.18, 42.68], [5.09, 13.12, 41.06], [5.09, 9.61, 40.39], [5.09, 13.12, 38.92], [0.84, 9.61, 38.84], [0.84, 7.62, 38.98], [0.84, 11.61, 38.98], [5.09, 9.61, 37.38], [5.09, 13.12, 36.89], [5.2, 9.59, 35.4], [0.93, 13.21, 35.35], [0.8, 11.18, 35.34], [0.91, 8.03, 35.39], [5.07, 13.1, 33.91], [5.2, 9.53, 33.34], [5.02, 13.15, 31.94], [0.9, 9.69, 31.76], [0.89, 7.57, 31.8], [0.87, 11.7, 31.79], [5.07, 9.55, 30.65], [2.26, 6.11, 43.82], [2.27, 2.58, 42.24], [3.68, 6.09, 42.56], [3.68, 4.0, 42.69], [3.68, 1.16, 42.68], [2.26, 6.09, 41.06], [2.26, 2.59, 40.39], [2.26, 6.1, 38.92], [3.67, 2.59, 38.84], [3.67, 0.59, 38.98], [3.67, 4.58, 38.98], [2.26, 2.59, 37.38], [2.26, 6.1, 36.89], [2.38, 2.58, 35.34], [3.79, 6.17, 35.38], [3.62, 4.19, 35.41], [3.72, 0.99, 35.4], [2.24, 6.08, 33.94], [2.11, 2.73, 33.33], [2.24, 6.11, 32.1], [3.7, 2.63, 32.15], [3.68, 0.74, 32.27], [3.63, 4.69, 31.9], [2.4, 2.58, 30.65], [2.26, 13.13, 43.82], [2.27, 9.61, 42.24], [3.68, 13.12, 42.56], [3.68, 11.03, 42.69], [3.68, 8.18, 42.68], [2.26, 13.12, 41.06], [2.26, 9.61, 40.39], [2.26, 13.12, 38.92], [3.67, 9.61, 38.84], [3.67, 7.62, 38.98], [3.67, 11.61, 38.98], [2.26, 9.61, 37.38], [2.26, 13.12, 36.89], [2.16, 9.61, 35.4], [3.59, 13.05, 35.36], [3.7, 11.03, 35.35], [3.65, 8.17, 35.34], [2.28, 13.11, 33.79], [2.2, 9.54, 33.33], [2.44, 13.15, 31.79], [3.72, 9.59, 32.02], [3.61, 7.55, 31.93], [3.68, 11.48, 32.14], [2.36, 9.63, 30.64]], "largest_force_eV_per_A": 0.069}, "notes_on_the_results": {"warnings": ["The joined cell has rearranged, moving an atom of O in Pb₂O₃ by 2.3 Å, and another search could end elsewhere.", "The crystals have begun to react or mix, and the values include that. These atoms have lost at least half of their shortest bonds to their own crystal, and are bonded to the other: 2 O of Pb₂O₃ (from Pb to Ta)."]}, "run_times": ["structure search with the learned potential PET-MAD and D3 (216 atoms): 655 s on 16 vCPUs (AMD EPYC).", "r²SCAN+rVV10 potentials and edges of a bulk crystal in our DFT code (20 atoms): 25 s on 16 vCPUs (Intel Xeon).", "HSE06 band edges of a bulk crystal in our DFT code (20 atoms): 13 s on 60 vCPUs (AMD EPYC).", "r²SCAN+rVV10 relaxation of a slab in our DFT code, 4 runs (96 to 216 atoms): 204 to 3,164 s each on 16 vCPUs (AMD EPYC, Intel Xeon).", "r²SCAN+rVV10 single point of a slab in our DFT code (216 atoms): 270 s on 60 vCPUs (AMD EPYC).", "r²SCAN+rVV10 single point of a slab in our DFT code, 2 runs (96 to 120 atoms): 118 to 123 s each on 16 vCPUs (Intel Xeon)."]}